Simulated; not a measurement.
{"series": "Diffusion of O as an interstitial along grain boundaries of CuAl2 (θ phase)", "what_changes": "the boundary", "about": "These values are gathered from the members' own records, and the series may have further members that aren't given here. A pair of members is compared in the methods that have both. The methods disagree on it if two put it in opposite orders, each by more than any stated margin, and it's otherwise too close to tell if one is within that margin. Signs are counted likewise. A percentage is null where the mean size is within the margin. Agreement between methods doesn't show that they're right.", "quantities": [{"quantity": "migration barrier in the easiest direction, in eV", "methods_and_checks": ["r²SCAN forms and saddles in the DFT code, from a learned potential's search, with the other methods as single points on those structures, scaled to their own lattices. They're at 0 K, with one defect in a small periodic cell. Each migration barrier counts from the lowest state in its own cell, so a boundary that binds the mover can have a higher one than the crystal and still carry more. A migration barrier leaves out the cost of forming the defect. Antisites weren't sought beside a guest, while one of the host's own defects stands for any small group that was found with that atom less or more. Too few measurements could be compared to pass or fail our migration barriers in conducting compounds. The mean error of r²SCAN was 1.56 eV for 3 loosely measured activation energies of guests in films of TiN (205% of their size, with all of ours too high). Such measurements disagree widely, and a film may have open gaps between its grains."], "members": [{"member": "(101)[010] symmetric tilt boundary", "r²SCAN": 2.22, "PBEsol": 2.03, "RPBE": 1.91}, {"member": "(112)[1-10] symmetric tilt boundary", "note": "For O as an interstitial, at the boundary: its route along [1-10] passes a form with an atom on another element's site, and such routes weren't sought systematically.", "r²SCAN": 1.96, "PBEsol": 1.64, "RPBE": 1.65}, {"member": "Σ5 (310)[001] symmetric tilt boundary", "r²SCAN": 0.99, "PBEsol": 0.91, "RPBE": 0.75}, {"member": "(211) twin boundary", "r²SCAN": 1.65, "PBEsol": 1.54, "RPBE": 1.41}, {"member": "metastable form of the Σ5 (310)[001] symmetric tilt boundary", "note": "For O as an interstitial, at the boundary: in this narrow cell it can travel through its periodic image, by a closed row of displaced atoms or by leaving a part of itself behind, which is no lone defect's route. Such forms, and the hops whose proposed paths do so, were set aside. For O as an interstitial, at the boundary: at its highest point along [001] the two sides have sheared by 0.4 Å, which one defect couldn't do to a wide boundary, so that barrier may depend on the cell's width. For O as an interstitial, at the boundary: the host can rebuild around it into a structure that is 0.21 eV lower in r²SCAN, at the relaxations' settings. That was set aside, so its forms here are only metastable, and a route through rebuilt ones might have a lower top.", "r²SCAN": 0.7, "PBEsol": 0.39, "RPBE": 0.41}], "agreement": {"margin": 0.05, "all methods": {"on_each_member's_sign": {"agree": 5, "disagree": 0}, "on_each_pair's_order": {"agree": 10, "disagree": 0}}, "PBEsol against r²SCAN": {"on_each_member's_sign": {"agree": 5, "disagree": 0}, "on_each_pair's_order": {"agree": 10, "disagree": 0}, "mean_difference": -0.202, "mean_absolute_difference_as_percent_of_the_mean_size": 13.4, "mean_absolute_difference_in_changes_between_members_as_percent_of_their_mean_size": 17.0}, "RPBE against r²SCAN": {"on_each_member's_sign": {"agree": 5, "disagree": 0}, "on_each_pair's_order": {"agree": 10, "disagree": 0}, "mean_difference": -0.278, "mean_absolute_difference_as_percent_of_the_mean_size": 18.5, "mean_absolute_difference_in_changes_between_members_as_percent_of_their_mean_size": 5.2}}}, {"quantity": "segregation energy of the lowest state, in eV (negative where it's bound)", "methods_and_checks": ["r²SCAN forms and saddles in the DFT code, from a learned potential's search, with the other methods as single points on those structures, scaled to their own lattices. They're at 0 K, with one defect in a small periodic cell. Each migration barrier counts from the lowest state in its own cell, so a boundary that binds the mover can have a higher one than the crystal and still carry more. A migration barrier leaves out the cost of forming the defect. Antisites weren't sought beside a guest, while one of the host's own defects stands for any small group that was found with that atom less or more. Too few measurements could be compared to pass or fail our migration barriers in conducting compounds. The mean error of r²SCAN was 1.56 eV for 3 loosely measured activation energies of guests in films of TiN (205% of their size, with all of ours too high). Such measurements disagree widely, and a film may have open gaps between its grains."], "members": [{"member": "(101)[010] symmetric tilt boundary", "r²SCAN": -0.54, "PBEsol": -0.51, "RPBE": -0.5}, {"member": "(112)[1-10] symmetric tilt boundary", "note": "For O as an interstitial, at the boundary: its route along [1-10] passes a form with an atom on another element's site, and such routes weren't sought systematically.", "r²SCAN": -0.2, "PBEsol": -0.15, "RPBE": -0.23}, {"member": "Σ5 (310)[001] symmetric tilt boundary", "r²SCAN": -0.18, "PBEsol": -0.17, "RPBE": -0.16}, {"member": "(211) twin boundary", "r²SCAN": -0.39, "PBEsol": -0.41, "RPBE": -0.39}, {"member": "metastable form of the Σ5 (310)[001] symmetric tilt boundary", "note": "For O as an interstitial, at the boundary: in this narrow cell it can travel through its periodic image, by a closed row of displaced atoms or by leaving a part of itself behind, which is no lone defect's route. Such forms, and the hops whose proposed paths do so, were set aside. For O as an interstitial, at the boundary: at its highest point along [001] the two sides have sheared by 0.4 Å, which one defect couldn't do to a wide boundary, so that barrier may depend on the cell's width. For O as an interstitial, at the boundary: the host can rebuild around it into a structure that is 0.21 eV lower in r²SCAN, at the relaxations' settings. That was set aside, so its forms here are only metastable, and a route through rebuilt ones might have a lower top.", "r²SCAN": -0.32, "PBEsol": -0.26, "RPBE": -0.26}], "agreement": {"margin": 0.05, "all methods": {"on_each_member's_sign": {"agree": 5, "disagree": 0}, "on_each_pair's_order": {"agree": 8, "disagree": 0, "too_close_to_tell": 2}}, "PBEsol against r²SCAN": {"on_each_member's_sign": {"agree": 5, "disagree": 0}, "on_each_pair's_order": {"agree": 9, "disagree": 0, "too_close_to_tell": 1}, "mean_difference": 0.026, "mean_absolute_difference_as_percent_of_the_mean_size": 10.4, "mean_absolute_difference_in_changes_between_members_as_percent_of_their_mean_size": 22.0}, "RPBE against r²SCAN": {"on_each_member's_sign": {"agree": 5, "disagree": 0}, "on_each_pair's_order": {"agree": 8, "disagree": 0, "too_close_to_tell": 2}, "mean_difference": 0.018, "mean_absolute_difference_as_percent_of_the_mean_size": 9.2, "mean_absolute_difference_in_changes_between_members_as_percent_of_their_mean_size": 24.2}}}, {"quantity": "migration barrier in the easiest direction less the perfect crystal's, in eV", "methods_and_checks": ["r²SCAN forms and saddles in the DFT code, from a learned potential's search, with the other methods as single points on those structures, scaled to their own lattices. They're at 0 K, with one defect in a small periodic cell. Each migration barrier counts from the lowest state in its own cell, so a boundary that binds the mover can have a higher one than the crystal and still carry more. A migration barrier leaves out the cost of forming the defect. Antisites weren't sought beside a guest, while one of the host's own defects stands for any small group that was found with that atom less or more. Too few measurements could be compared to pass or fail our migration barriers in conducting compounds. The mean error of r²SCAN was 1.56 eV for 3 loosely measured activation energies of guests in films of TiN (205% of their size, with all of ours too high). Such measurements disagree widely, and a film may have open gaps between its grains."], "members": [{"member": "(101)[010] symmetric tilt boundary", "r²SCAN": 0.86, "PBEsol": 0.85, "RPBE": 0.84}, {"member": "(112)[1-10] symmetric tilt boundary", "note": "For O as an interstitial, at the boundary: its route along [1-10] passes a form with an atom on another element's site, and such routes weren't sought systematically.", "r²SCAN": 0.6, "PBEsol": 0.45, "RPBE": 0.58}, {"member": "Σ5 (310)[001] symmetric tilt boundary", "r²SCAN": -0.37, "PBEsol": -0.28, "RPBE": -0.32}, {"member": "(211) twin boundary", "r²SCAN": 0.29, "PBEsol": 0.36, "RPBE": 0.33}, {"member": "metastable form of the Σ5 (310)[001] symmetric tilt boundary", "note": "For O as an interstitial, at the boundary: in this narrow cell it can travel through its periodic image, by a closed row of displaced atoms or by leaving a part of itself behind, which is no lone defect's route. Such forms, and the hops whose proposed paths do so, were set aside. For O as an interstitial, at the boundary: at its highest point along [001] the two sides have sheared by 0.4 Å, which one defect couldn't do to a wide boundary, so that barrier may depend on the cell's width. For O as an interstitial, at the boundary: the host can rebuild around it into a structure that is 0.21 eV lower in r²SCAN, at the relaxations' settings. That was set aside, so its forms here are only metastable, and a route through rebuilt ones might have a lower top.", "r²SCAN": -0.66, "PBEsol": -0.8, "RPBE": -0.66}], "agreement": {"margin": 0.05, "all methods": {"on_each_member's_sign": {"agree": 5, "disagree": 0}, "on_each_pair's_order": {"agree": 10, "disagree": 0}}, "PBEsol against r²SCAN": {"on_each_member's_sign": {"agree": 5, "disagree": 0}, "on_each_pair's_order": {"agree": 10, "disagree": 0}, "mean_difference": -0.028, "mean_absolute_difference_as_percent_of_the_mean_size": 16.5, "mean_absolute_difference_in_changes_between_members_as_percent_of_their_mean_size": 17.2}, "RPBE against r²SCAN": {"on_each_member's_sign": {"agree": 5, "disagree": 0}, "on_each_pair's_order": {"agree": 10, "disagree": 0}, "mean_difference": 0.01, "mean_absolute_difference_as_percent_of_the_mean_size": 4.7, "mean_absolute_difference_in_changes_between_members_as_percent_of_their_mean_size": 5.0}}}, {"quantity": "activation energy of that mover's dilute flux in the easiest direction less the perfect crystal's, in eV (with the segregation energy counted)", "methods_and_checks": ["r²SCAN forms and saddles in the DFT code, from a learned potential's search, with the other methods as single points on those structures, scaled to their own lattices. They're at 0 K, with one defect in a small periodic cell. Each migration barrier counts from the lowest state in its own cell, so a boundary that binds the mover can have a higher one than the crystal and still carry more. A migration barrier leaves out the cost of forming the defect. Antisites weren't sought beside a guest, while one of the host's own defects stands for any small group that was found with that atom less or more. Too few measurements could be compared to pass or fail our migration barriers in conducting compounds. The mean error of r²SCAN was 1.56 eV for 3 loosely measured activation energies of guests in films of TiN (205% of their size, with all of ours too high). Such measurements disagree widely, and a film may have open gaps between its grains."], "members": [{"member": "(101)[010] symmetric tilt boundary", "r²SCAN": 0.32, "PBEsol": 0.34, "RPBE": 0.34}, {"member": "(112)[1-10] symmetric tilt boundary", "note": "For O as an interstitial, at the boundary: its route along [1-10] passes a form with an atom on another element's site, and such routes weren't sought systematically.", "r²SCAN": 0.4, "PBEsol": 0.31, "RPBE": 0.35}, {"member": "Σ5 (310)[001] symmetric tilt boundary", "r²SCAN": -0.55, "PBEsol": -0.45, "RPBE": -0.49}, {"member": "(211) twin boundary", "r²SCAN": -0.11, "PBEsol": -0.05, "RPBE": -0.06}, {"member": "metastable form of the Σ5 (310)[001] symmetric tilt boundary", "note": "For O as an interstitial, at the boundary: in this narrow cell it can travel through its periodic image, by a closed row of displaced atoms or by leaving a part of itself behind, which is no lone defect's route. Such forms, and the hops whose proposed paths do so, were set aside. For O as an interstitial, at the boundary: at its highest point along [001] the two sides have sheared by 0.4 Å, which one defect couldn't do to a wide boundary, so that barrier may depend on the cell's width. For O as an interstitial, at the boundary: the host can rebuild around it into a structure that is 0.21 eV lower in r²SCAN, at the relaxations' settings. That was set aside, so its forms here are only metastable, and a route through rebuilt ones might have a lower top.", "r²SCAN": -0.98, "PBEsol": -1.06, "RPBE": -0.92}], "agreement": {"margin": 0.05, "all methods": {"on_each_member's_sign": {"agree": 4, "disagree": 0, "too_close_to_tell": 1}, "on_each_pair's_order": {"agree": 9, "disagree": 0, "too_close_to_tell": 1}}, "PBEsol against r²SCAN": {"on_each_member's_sign": {"agree": 4, "disagree": 0, "too_close_to_tell": 1}, "on_each_pair's_order": {"agree": 9, "disagree": 0, "too_close_to_tell": 1}, "mean_difference": 0.002, "mean_absolute_difference_as_percent_of_the_mean_size": 14.8, "mean_absolute_difference_in_changes_between_members_as_percent_of_their_mean_size": 14.3}, "RPBE against r²SCAN": {"on_each_member's_sign": {"agree": 5, "disagree": 0}, "on_each_pair's_order": {"agree": 9, "disagree": 0, "too_close_to_tell": 1}, "mean_difference": 0.028, "mean_absolute_difference_as_percent_of_the_mean_size": 10.2, "mean_absolute_difference_in_changes_between_members_as_percent_of_their_mean_size": 7.2}}}]}